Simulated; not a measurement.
{"formula": "Na3Ac2(BO3)3", "space_group": "Amm2", "property": "band gap", "method": {"name": "HSE06, without phonons or spin–orbit coupling, but for the values that name the coupling", "program": "dft", "known_error": "In our tests on crystals other than halides to which it gave 4 to 6 eV, HSE06 missed 14 measured band gaps by 0.4 eV on average, nearly always too narrow, and 28 edges of absorption by as much, either way."}, "notes": ["The change that spin–orbit coupling makes to the gap is from HSE06 made self-consistent with it."], "values": {"band_gap_eV": 5.19, "gap_type": "direct", "valence_top_at": "Γ", "conduction_bottom_at": "Γ", "least_direct_gap_eV": 5.19, "band_gap_with_spin_orbit_eV": 5.17, "least_direct_gap_with_spin_orbit_eV": 5.17}, "structure": {"cell": {"a": 5.209, "b": 11.56, "c": 7.604}, "sites": [["Na", "2a", 0, 0, 0], ["Na", "2a", 0, 0, 0.4025], ["Na", "2b", 0.5, 0, 0.6377], ["Ac", "4e", 0.5, 0.2136, 0.254], ["B", "2b", 0.5, 0, 0.0187], ["B", "4d", 0, 0.2102, 0.5749], ["O", "2b", 0.5, 0, 0.2019], ["O", "4d", 0, 0.1819, 0.1559], ["O", "4e", 0.5, 0.1029, 0.931], ["O", "8f", 0.2304, 0.1555, 0.5394]], "relaxed_in": "r²SCAN", "starting_structure": "a guess, made by putting other elements into another crystal's structure, and relaxing or resizing it with learned potentials"}, "ground_state": {"method": "r²SCAN", "program": "dft", "energy_above_hull_meV_per_atom": 6, "band_gap_eV": 4.12, "band_gap_with_spin_orbit_eV": 4.11, "magnetic_order": "none"}, "run_times": {"this_property": ["HSE06 single point with band energies (17 atoms, 36 k-points, bands at 4 k-points): 60 s on 16 vCPUs (Intel Xeon).", "HSE06 single point (17 atoms, 36 k-points): 29 s on 16 vCPUs (Intel Xeon).", "HSE06+SOC single point (17 atoms, 36 k-points): 6.5 min on 32 vCPUs (Intel Xeon).", "Together these used 3.9 vCPU-hours."]}}